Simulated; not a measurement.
{"property": "binding of a point defect to a dislocation", "host": "Ta", "host_structure": "bcc", "dislocation": "1/2⟨111⟩ 71° mixed dislocation", "burgers_vector": "1/2⟨111⟩, 2.84 Å long", "line": "⟨111⟩", "glide_plane": "{110}", "defect": "Re in place of Ta", "series": ["Substitutes for Ta, and its vacancy, at the 1/2⟨111⟩ 71° mixed dislocation in Ta, by defect", "Re in place of Ta at the dislocations of Ta, by dislocation", "Substitutional Re at the 1/2⟨111⟩ 71° mixed dislocation in bcc elements, by host"], "definition": "The defect's energy in the perfect crystal less that at its best place found at the core, each over the same cell without it, so that a positive value means attraction. The defect is defined by the atoms added and removed, and may take any shape.", "cell": "A periodic cell of 414 atoms, 8.5 Å long along the line, has two straight dislocations of opposite sign. Each lies 19 Å from the nearest other, and the cell was strained to cancel its mean normal stresses across the line, which leaves shear stresses of up to 0.2 GPa. One dislocation takes the defect.", "method": "Plane-wave PAW DFT in our DFT code, at 0 K, with no vibrations or spin–orbit coupling. Every run has a cutoff of 330 eV (the middle of its fade, and below the program's default for many elements), with our DFT code's larger frozen core for Ta, and Gaussian smearing of 0.25 eV. PBEsol relaxed the structures, at its own lattice. The values in r²SCAN and RPBE are single points on those, scaled to each one's own volume. Each supercell's energy follows our DFT code's search for lower electronic states, magnetic ones included. The reference is a perfect supercell of 216 atoms with the same length along the line. Forces are under 0.02 eV/Å, with the atoms over 11 Å across the line from the defect held, on a 1×1×2 k-mesh that is shifted by a quarter step. Half-shifted meshes of 2×2×7 and 3×3×7 in the two cells, run from the same moments with no new search, change PBEsol's binding by +0.00 eV, which is added to each method's value. They also decide between places within 0.08 eV.", "search": "At the core the learned potential PET-MAD made 33 relaxations, from unlike sites and from random leaps. DFT relaxed 5 structures: the lowest of those and some sites picked for their strain or bonding. The perfect crystal was searched likewise, with 1 in DFT.", "known_errors": "This kind of calculation narrowly missed its check against measurements. r²SCAN gave 9 of 13 bindings within a factor of 1.5 (median error 18%), while H in Al, N in Fe, O in Ta and Ag in Al were 36 to 70% too weak. Differences between like cases had 13 of 16 signs right, but a median error of 53%, where 50% was allowed. That covers only the hosts Al, Fe, Ni, Cu, Ag, Ta and W. In a test with embedded-atom potentials, this cell bound a vacancy 14% more strongly in W and 15% more strongly in Fe than a cell over twice as wide. In 5 DFT repeats, a line at least half as long again changed the binding by 0.015 eV (3%) on average. In 11 random cases, a search twice as wide and from another seed changed none by over 0.03 eV (3%). On nine bindings in Al, Cu, Mo and W, eight of them in smaller cells, r²SCAN in VASP differed by 0.012 eV (2%) on average, and by at most 0.035 eV (9%). On 27 in Al, Nb and Ta it differed by 0.029 eV (4%) on average, and most for Fe, whose moments differed too: by 0.12 eV (14%) in Ta, and by 0.23 eV in Nb, where our DFT code found no binding. In 58 tests of r²SCAN, PBEsol and RPBE on small cells, these settings gave forces within 0.5% of those at 600 eV with the default cores.", "binding_energy_eV": {"PBEsol": 0.07, "r²SCAN": 0.1, "RPBE": 0.1}, "agreement": "All find attraction. They span 0.03 eV, or 33% of their mean size.", "by_place": {"about": "PBEsol's binding at each unlike place that it relaxed, on the relaxations' mesh, plus the finer meshes' change of the best place's binding. So the other rows can be 0.1 eV off.", "columns": ["x from the core's middle (Å)", "y", "the clean site's volume (% over the crystal's)", "nearest atoms", "binding (eV)"], "rows": [[1.3, -5.3, -2.6, "14 Ta at 2.67–3.31 Å", 0.07], [1.2, -0.7, -4.3, "10 Ta at 2.53–3.15 Å", 0.03], [-1.2, -0.7, -4.4, "10 Ta at 2.53–3.14 Å", 0.03], [-2.6, -12.3, -0.2, "14 Ta at 2.76–3.31 Å", 0.01, "between the dislocations"], [-1.7, 1.9, 9.8, "10 Ta at 2.67–3.26 Å", -0.71]]}, "structures_in_PBEsol": {"about": "Of the main states. Atoms are given in Å from the guest, with z along the line, and at the core y normal to {110}. The crystal's nearest neighbours are 2.84 Å apart. A Löwdin charge depends on its basis, and suits only a comparison of the two places.", "clean_core": {"atoms_unlike_the_crystal's_by_common_neighbour_analysis_in_2.84_ang_of_line": {"other": 4}}, "at_the_core": {"ang_from_the_core's_middle": 5.5, "side": "the extra half-plane's (compressed)", "clean_site's_Voronoi_volume_percent_over_the_crystal's": -2.6, "nearest_atoms": "14 Ta at 2.67–3.31 Å", "ang_off_its_site": 0.01, "host_atoms_that_moved_over_0.3_bonds": 0, "Lowdin_charge_e": 0.2, "moment_added_to_the_cell_muB": 0.0, "atoms": ["Re 0.00 0.00 0.00", "Ta 2.52 0.12 0.88", "Ta -2.54 -0.02 -0.89", "Ta -1.28 2.24 0.95", "Ta 1.29 -2.26 -0.95", "Ta 0.00 0.00 -2.80", "Ta 0.00 -0.01 2.80", "Ta -1.26 -2.32 0.95", "Ta 1.23 2.37 -0.96", "Ta 2.58 0.12 -1.95", "Ta -1.31 2.29 -1.89", "Ta -2.60 -0.02 1.94", "Ta 1.32 -2.32 1.88", "Ta -1.29 -2.38 -1.89", "Ta 1.26 2.42 1.88"]}, "in_the_perfect_crystal": {"nearest_atoms": "14 Ta at 2.78–3.30 Å", "ang_off_its_site": 0.0, "host_atoms_that_moved_over_0.3_bonds": 0, "Lowdin_charge_e": 0.18, "moment_added_to_the_cell_muB": 0.0, "atoms": ["Re 0.00 0.00 0.00", "Ta -1.31 -2.27 0.93", "Ta 1.31 2.27 -0.93", "Ta 1.31 -2.27 -0.93", "Ta -1.31 2.27 0.93", "Ta -2.62 0.00 -0.93", "Ta 2.62 0.00 0.93", "Ta 0.00 0.00 2.80", "Ta 0.00 0.00 -2.80", "Ta -1.34 -2.33 -1.91", "Ta 1.35 2.33 1.91", "Ta 1.35 -2.33 1.91", "Ta -1.34 2.33 -1.91", "Ta -2.69 0.00 1.91", "Ta 2.69 0.00 -1.91"]}}, "run_times": ["PBEsol relaxation of the host alone in the dipole's cell, with a search for lower electronic states, in our DFT code (414 atoms): 94 s on one H200.", "a search of a defect's sites and shapes, with the learned potential PET-MAD, 2 runs (216 to 414 atoms): 93 to 159 s each on 16 vCPUs (AMD EPYC).", "PBEsol relaxation of the defect in the dipole's cell, with a search for lower electronic states, in our DFT code, 5 runs (414 atoms): 87 to 92 s each on one H100.", "PBEsol single point of the host alone in the dipole's cell, on a finer mesh, in our DFT code (414 atoms): 33 s on one H200.", "PBEsol single point of the defect in the dipole's cell, on a finer mesh, in our DFT code, 3 runs (414 atoms): 28 s each on one H100.", "r²SCAN single point of the defect in the dipole's cell, with a search for lower electronic states, in our DFT code (414 atoms): 128 s on one H100.", "r²SCAN single point of the host alone in the dipole's cell, with a search for lower electronic states, in our DFT code (414 atoms): 128 s on one H100.", "RPBE single point of the defect in the dipole's cell, with a search for lower electronic states, in our DFT code (414 atoms): 69 s on one H100.", "RPBE single point of the host alone in the dipole's cell, with a search for lower electronic states, in our DFT code (414 atoms): 69 s on one H200.", "PBEsol relaxation of the host alone in the perfect supercell, with a search for lower electronic states, in our DFT code (216 atoms): 680 s on 16 vCPUs (AMD EPYC).", "PBEsol relaxation of the defect in the perfect supercell, with a search for lower electronic states, in our DFT code (216 atoms): 28 s on one H100.", "PBEsol single point of the host alone in the perfect supercell, on a finer mesh, in our DFT code (216 atoms): 20 s on one H200.", "PBEsol single point of the defect in the perfect supercell, on a finer mesh, in our DFT code (216 atoms): 18 s on one H100.", "r²SCAN single point of the defect in the perfect supercell, with a search for lower electronic states, in our DFT code (216 atoms): 42 s on one H100.", "r²SCAN single point of the host alone in the perfect supercell, with a search for lower electronic states, in our DFT code (216 atoms): 1,587 s on 16 vCPUs (AMD EPYC).", "RPBE single point of the defect in the perfect supercell, with a search for lower electronic states, in our DFT code (216 atoms): 25 s on one H100.", "RPBE single point of the host alone in the perfect supercell, with a search for lower electronic states, in our DFT code (216 atoms): 688 s on 16 vCPUs (AMD EPYC)."]}